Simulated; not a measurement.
{"material": "I4/mmm MoSi₂(001) on Pnma SrCO₃(101)", "family": "metals on semiconductors and insulators", "design": {"substrate": "SrCO3", "film": "MoSi2", "fit": 1}, "method": "One abrupt interface between two stoichiometric slabs in vacuum, at 0 K, with the film strained to the substrate. Indices are on the axes of each space group's standard setting. Each crystal was relaxed beforehand in r²SCAN+rVV10 in VASP. The learned potential PET-MAD ranked its faces and endings, and with D3 chose the arrangement, and but for magnetic metals and some other magnets set the film's thinning and inner displacements and each slab's far face, which DFT holds as they are. r²SCAN+rVV10 in our DFT code (PAW, 480 eV, dipole correction) relaxed up to 6 Å on each side of the interface, and the same atoms of each slab alone, for up to three pairs of endings. The values are those of the pair with the highest work of separation less the cost of its two cuts, which is the potential's less what the bare slabs gain in DFT. Band edges are those of the unstrained bulk crystals in HSE06, plus any spin–orbit shift from r²SCAN in VASP, lined up by the atoms' potentials in each slab's middle, and followed to the interface along any field there.", "check_against_measurements": {"summary": "The barriers were compared with published measurements on 249 pairs, whatever face was measured and with a pair's two barriers related by its measured gap, and were 0.45 eV off for electrons and 0.53 for holes (root mean square), with the largest misses on wide gaps. Their differences between two substrates under one metal beat predicting none, though for electrons only narrowly without the gaps of over 5 eV, but those between two metals on one substrate didn't: they were 0.44 eV off against 0.38, though 70% of those measured at 0.2 eV or more had the right sign. The works were compared with those of 62 pairs, mostly from liquid drops on ceramics or glass and then raised by 28% (the median by which the solid metals' calculated surface energies exceed their liquids' measured surface tensions), and were 0.76 J/m² too high on average, most of all on nitrides, SiC and diamond, and their differences were worse than predicting none (1.04 against 0.54 J/m²). The dipole is unchecked. Where two metals' barriers were calculated to differ by 0.65 eV or more, the measured difference was typically a third of that, so a ranking of metals is the calculation's, and may not hold in real contacts. The 25 electron barriers that were calculated at 0.6 eV or less, with 1.5 eV or more for holes, were 0.5 eV too low on average. About a fifth of the library was added after this comparison: most of its magnets, ordered alloys and semimetals, every crystal of over 24 atoms, and those with Pr, Nd or a noble gas. Eleven electron barriers with those metals, seven of them Cr's, were then 0.77 eV off, or 0.43 without Cr on BN, which was 2.2 eV too low. Three more were stopped unfinished.", "properties": {"electron barrier": {"bar": "missed, with an error in a change of substrate of 0.63 eV, against a bar of 0.40 and 1.31 for predicting no change", "least_change_taken_as_resolved": "0.65 eV"}, "hole barrier": {"bar": "missed, with an error in a change of substrate of 0.80 eV, against a bar of 0.40 and 1.71 for predicting no change", "least_change_taken_as_resolved": "0.8 eV"}}, "failed": {"a barrier's change between two metals on one substrate": "an error of 0.44 eV, against a bar of 0.40 and 0.38 for predicting no change", "work of separation": "an error in a change of 1.04 J/m², against a bar of 0.45 and 0.54 for predicting no change"}}, "known_limit": "Against measurements of liquid metals on crystals with a gap, this method's works of separation did worse than predicting no change. They are those of ideal, clean faces, and can be many times the measured ones, above all on diamond, SiC and nitrides.", "warnings": ["Nothing tests how far the two crystals would react in time, or whether this interface could be grown. Other faces, endings or oxygen contents can give very different values."], "substrate": {"formula": "SrCO3", "space_group": "Pnma", "lattice_lengths_A": [5.914, 5.107, 8.407], "face": "(101)", "cells_in_the_ending": 1, "outer_planes_before_relaxing": "O₂, SrC at 0.3 Å, SrO₃ at 1.0 Å, C at 1.2 Å", "on_the_relaxed_bare_face": "each element's outermost atom lies at a depth of 0.0 Å for O, 0.3 Å for C and 0.5 Å for Sr", "hse06_gap_eV": 6.4, "r2scan_rvv10_gap_without_spin_orbit_coupling_eV": 5.05, "spin_orbit_coupling_included": true, "bare_ionisation_energy_eV": 6.77, "bare_electron_affinity_eV": 0.37}, "film": {"formula": "MoSi2", "space_group": "I4/mmm", "lattice_lengths_A": [3.198, 3.198, 7.817], "face": "(001)", "cells_in_the_ending": 1, "outer_planes_before_relaxing": "Si, Mo at 1.3 Å, Si at 2.6 Å", "on_the_relaxed_bare_face": "each element's outermost atom lies at a depth of 0.0 Å for Si and 1.2 Å for Mo", "note": "The lattice lengths are the unstrained crystal's, and the bare levels the strained film's.", "bare_work_function_eV": 4.62}, "fit": "10 cells of MoSi₂(001) on 2 of SrCO₃(101), with [3-10] along [010], in 105.0 Å² and 250 atoms; the film is strained by +1.6% and +1.0% in the plane and −0.1% along its normal", "values": {"electron_barrier_eV": 2.7, "hole_barrier_eV": 3.7, "work_of_separation_J_per_m2": 0.53, "shortest_distance_across_A": 1.81, "interface_dipole_eV": 1.55}, "standard_errors": {}, "definitions": {"electron_barrier_eV": "The substrate's conduction edge less the Fermi level.", "hole_barrier_eV": "The Fermi level less the substrate's valence edge.", "work_of_separation_J_per_m2": "The energy to part the interface into two relaxed slabs, with the film still strained.", "shortest_distance_across_A": "The shortest distance between an atom of the substrate and one of the film.", "interface_dipole_eV": "How far joining raises the film's levels against the substrate's, from where a common vacuum level puts them."}, "search": ["the learned potential PET-MAD, with D3's dispersion, relaxed 32 placings, and has a work of separation of 0.59 J/m² for this one", "SrCO₃ ends, before relaxing and in one cell of its face, in O₂, SrC at 0.3 Å, SrO₃ at 1.0 Å, C at 1.2 Å", "MoSi₂ ends, before relaxing and in one cell of its face, in Si, Mo at 1.3 Å, Si at 2.6 Å"], "other_endings": [], "bonding": "shortest distance across 1.81 Å (Si–O, the film's atom first); contacts within 1.17 times their covalent radii and 0.7 Å of both atoms' shortest: Si–O 1.9 per nm² at 1.81–1.84 Å, Si–Sr 2.9 per nm² at 3.05–3.44 Å", "structure": {"cell_A": [[10.215, 0.0, 0.0], [0.0, 10.279, 0.0], [0.0, 0.0, 44.8]], "symbols": "O O Sr C O O O Sr C O O C Sr O O O C Sr O O O O Sr C O O O Sr C O O C Sr O O O C Sr O O O O Sr C O O O Sr C O O C Sr O O O C Sr O O O O Sr C O O O Sr C O O C Sr O O O C Sr O O O O Sr C O O O Sr C O O C Sr O O O C Sr O O O O Sr C O O O Sr C O O C Sr O O O C Sr O O O O Sr C O O O Sr C O O C Sr O O O C Sr O O O O Sr C O O O Sr C O O C Sr O O O C Sr O O Si Mo Si Si Mo Si Si Mo Si Si Mo Si Si Mo Si Si Mo Si Si Mo Si Si Mo Si Si Mo Si Si Mo Si Si Mo Si Si Mo Si Si Mo Si Si Mo Si Si Mo Si Si Mo Si Si Mo Si Si Mo Si Si Mo Si Si Mo Si Si Mo Si Si Mo Si Si Mo Si Si Mo Si Si Mo Si Si Mo Si Si Mo Si Si Mo Si Si Mo Si Si Mo Si", "substrate_atoms": 160, "positions_from_the_learned_potential_A": [[4.95, 10.05, 7.03], [2.7, 10.06, 7.02], [1.27, 1.91, 7.5], [3.82, 0.29, 7.34], [0.16, 4.2, 7.85], [2.38, 4.18, 7.88], [3.83, 1.42, 8.0], [1.27, 8.33, 8.16], [1.28, 4.77, 8.12], [3.83, 7.77, 8.86], [1.28, 5.93, 8.73], [3.83, 8.76, 9.67], [3.83, 5.32, 9.64], [1.28, 1.89, 9.94], [4.94, 9.29, 10.05], [2.72, 9.29, 10.05], [1.28, 3.01, 10.57], [3.83, 1.37, 10.6], [0.16, 3.55, 10.91], [2.39, 3.55, 10.92], [4.94, 6.63, 11.8], [2.72, 6.63, 11.8], [1.28, 8.81, 12.13], [3.83, 7.15, 12.18], [0.16, 0.88, 12.67], [2.4, 0.88, 12.67], [3.83, 8.24, 12.87], [1.28, 4.82, 12.94], [1.28, 1.41, 13.04], [3.83, 4.31, 13.72], [1.28, 2.43, 13.84], [3.83, 5.33, 14.52], [3.83, 1.92, 14.62], [1.28, 8.77, 14.69], [4.95, 5.86, 14.89], [2.71, 5.86, 14.89], [1.28, 9.86, 15.38], [3.83, 8.21, 15.43], [0.16, 0.12, 15.75], [2.4, 0.12, 15.75], [4.95, 3.22, 16.65], [2.71, 3.22, 16.65], [1.28, 5.4, 16.97], [3.83, 3.75, 17.02], [0.16, 7.75, 17.51], [2.4, 7.75, 17.51], [3.83, 4.84, 17.71], [1.28, 1.41, 17.78], [1.28, 8.28, 17.88], [3.83, 0.91, 18.56], [1.28, 9.3, 18.67], [3.83, 1.93, 19.35], [3.83, 8.79, 19.45], [1.28, 5.37, 19.52], [4.95, 2.46, 19.73], [2.71, 2.46, 19.73], [1.28, 6.44, 20.25], [3.83, 4.82, 20.23], [0.16, 6.97, 20.62], [2.39, 6.94, 20.66], [4.94, 10.06, 21.48], [2.71, 10.07, 21.48], [1.29, 1.98, 21.75], [3.83, 0.32, 21.83], [0.23, 4.37, 22.34], [2.45, 4.26, 22.5], [3.84, 1.43, 22.49], [1.28, 8.28, 22.7], [1.34, 4.84, 22.8], [3.87, 7.66, 23.53], [1.34, 5.83, 23.63], [3.86, 8.77, 24.2], [3.87, 5.4, 24.27], [1.39, 1.86, 24.39], [4.98, 9.32, 24.51], [2.75, 9.33, 24.49], [1.26, 2.88, 25.14], [3.87, 1.22, 24.94], [0.22, 3.55, 25.25], [2.37, 3.21, 25.86], [10.06, 10.05, 7.03], [7.81, 10.06, 7.02], [6.38, 1.91, 7.5], [8.93, 0.29, 7.34], [5.27, 4.2, 7.85], [7.49, 4.18, 7.88], [8.93, 1.42, 8.0], [6.38, 8.33, 8.16], [6.38, 4.77, 8.12], [8.94, 7.77, 8.86], [6.39, 5.93, 8.73], [8.94, 8.76, 9.67], [8.94, 5.32, 9.64], [6.38, 1.89, 9.94], [10.05, 9.29, 10.05], [7.82, 9.29, 10.05], [6.39, 3.01, 10.57], [8.94, 1.37, 10.6], [5.27, 3.55, 10.91], [7.5, 3.55, 10.92], [10.05, 6.63, 11.8], [7.82, 6.63, 11.8], [6.38, 8.81, 12.13], [8.94, 7.15, 12.18], [5.27, 0.88, 12.67], [7.5, 0.88, 12.67], [8.94, 8.24, 12.87], [6.38, 4.82, 12.94], [6.38, 1.41, 13.04], [8.94, 4.31, 13.72], [6.38, 2.43, 13.84], [8.94, 5.33, 14.52], [8.94, 1.92, 14.62], [6.38, 8.77, 14.69], [10.06, 5.86, 14.89], [7.82, 5.86, 14.89], [6.38, 9.86, 15.38], [8.94, 8.21, 15.43], [5.27, 0.12, 15.75], [7.5, 0.12, 15.75], [10.06, 3.22, 16.65], [7.82, 3.22, 16.65], [6.38, 5.4, 16.97], [8.94, 3.75, 17.02], [5.27, 7.75, 17.51], [7.5, 7.75, 17.51], [8.94, 4.84, 17.71], [6.38, 1.41, 17.78], [6.38, 8.28, 17.88], [8.94, 0.91, 18.56], [6.38, 9.3, 18.67], [8.94, 1.93, 19.35], [8.94, 8.79, 19.45], [6.38, 5.37, 19.52], [10.06, 2.46, 19.73], [7.82, 2.46, 19.73], [6.39, 6.44, 20.23], [8.95, 4.82, 20.21], [5.27, 6.97, 20.62], [7.5, 6.96, 20.62], [10.04, 10.09, 21.52], [7.81, 10.1, 21.48], [6.37, 2.01, 21.74], [8.92, 0.35, 21.84], [5.27, 4.36, 22.4], [7.5, 4.35, 22.35], [8.91, 1.47, 22.49], [6.4, 8.27, 22.67], [6.4, 4.86, 22.77], [8.97, 7.7, 23.57], [6.42, 5.83, 23.62], [8.94, 8.82, 24.23], [8.99, 5.35, 24.17], [6.12, 2.24, 24.39], [10.04, 9.38, 24.57], [7.82, 9.38, 24.48], [6.43, 3.19, 25.16], [8.85, 1.3, 24.91], [5.42, 3.79, 25.84], [7.61, 3.58, 25.32], [0.37, 9.19, 37.78], [1.38, 0.97, 36.56], [0.36, 9.2, 35.3], [9.55, 7.14, 34.01], [0.36, 9.2, 32.74], [1.39, 0.97, 31.46], [0.36, 9.19, 30.18], [1.4, 0.99, 28.9], [0.38, 9.18, 27.71], [1.39, 6.11, 37.78], [2.41, 8.17, 36.56], [1.38, 6.11, 35.3], [0.36, 4.06, 34.01], [1.38, 6.11, 32.74], [2.41, 8.16, 31.46], [1.38, 6.12, 30.17], [2.4, 8.15, 28.92], [1.39, 6.11, 27.68], [2.41, 3.03, 37.78], [3.43, 5.08, 36.56], [2.41, 3.03, 35.3], [1.38, 0.97, 34.01], [2.4, 3.03, 32.74], [3.43, 5.09, 31.45], [2.41, 3.03, 30.18], [3.44, 5.09, 28.89], [2.38, 3.12, 27.65], [7.52, 8.17, 37.78], [8.54, 10.22, 36.56], [7.51, 8.17, 35.3], [6.49, 6.11, 34.01], [7.51, 8.17, 32.74], [8.53, 10.22, 31.45], [7.52, 8.17, 30.17], [8.54, 10.22, 28.9], [7.5, 8.17, 27.7], [8.54, 5.08, 37.78], [9.56, 7.14, 36.56], [8.54, 5.08, 35.3], [7.51, 3.03, 34.01], [8.53, 5.08, 32.74], [9.55, 7.14, 31.46], [8.52, 5.1, 30.18], [9.56, 7.14, 28.9], [8.54, 5.1, 27.73], [9.56, 2.0, 37.78], [0.36, 4.06, 36.56], [9.56, 2.0, 35.3], [8.53, 10.22, 34.01], [9.55, 2.0, 32.74], [0.36, 4.06, 31.46], [9.56, 2.0, 30.2], [0.36, 4.08, 28.94], [9.59, 2.04, 27.8], [4.45, 7.14, 37.78], [5.47, 9.2, 36.56], [4.45, 7.14, 35.3], [3.42, 5.08, 34.01], [4.45, 7.14, 32.74], [5.47, 9.19, 31.45], [4.45, 7.14, 30.14], [5.47, 9.18, 28.91], [4.45, 7.15, 27.61], [5.47, 4.06, 37.78], [6.49, 6.11, 36.56], [5.47, 4.06, 35.3], [4.45, 2.0, 34.01], [5.47, 4.06, 32.74], [6.48, 6.11, 31.45], [5.46, 4.05, 30.17], [6.48, 6.1, 28.88], [5.46, 4.02, 27.63], [6.49, 0.97, 37.78], [7.51, 3.03, 36.56], [6.49, 0.97, 35.3], [5.47, 9.2, 34.01], [6.49, 0.97, 32.74], [7.5, 3.03, 31.45], [6.49, 0.97, 30.16], [7.5, 3.03, 28.92], [6.48, 0.94, 27.67], [3.43, 10.22, 37.78], [4.45, 2.0, 36.56], [3.43, 10.22, 35.3], [2.4, 8.17, 34.01], [3.42, 10.22, 32.74], [4.44, 2.0, 31.45], [3.43, 10.21, 30.18], [4.42, 2.0, 28.88], [3.41, 10.15, 27.73]], "relaxed_positions_A": [[4.95, 10.05, 7.03], [2.7, 10.06, 7.02], [1.27, 1.91, 7.5], [3.82, 0.29, 7.34], [0.16, 4.2, 7.85], [2.38, 4.18, 7.88], [3.83, 1.42, 8.0], [1.27, 8.33, 8.16], [1.28, 4.77, 8.12], [3.83, 7.77, 8.86], [1.28, 5.93, 8.73], [3.83, 8.76, 9.67], [3.83, 5.32, 9.64], [1.28, 1.89, 9.94], [4.94, 9.29, 10.05], [2.72, 9.29, 10.05], [1.28, 3.01, 10.57], [3.83, 1.37, 10.6], [0.16, 3.55, 10.91], [2.39, 3.55, 10.92], [4.94, 6.63, 11.8], [2.72, 6.63, 11.8], [1.28, 8.81, 12.13], [3.83, 7.15, 12.18], [0.16, 0.88, 12.67], [2.4, 0.88, 12.67], [3.83, 8.24, 12.87], [1.28, 4.82, 12.94], [1.28, 1.41, 13.04], [3.83, 4.31, 13.72], [1.28, 2.43, 13.84], [3.83, 5.33, 14.52], [3.83, 1.92, 14.62], [1.28, 8.77, 14.69], [4.95, 5.86, 14.89], [2.71, 5.86, 14.89], [1.28, 9.86, 15.38], [3.83, 8.21, 15.43], [0.16, 0.12, 15.75], [2.4, 0.12, 15.75], [4.95, 3.22, 16.65], [2.71, 3.22, 16.65], [1.28, 5.4, 16.97], [3.83, 3.75, 17.02], [0.16, 7.75, 17.51], [2.4, 7.75, 17.51], [3.83, 4.84, 17.71], [1.28, 1.41, 17.78], [1.28, 8.28, 17.88], [3.83, 0.91, 18.56], [1.28, 9.3, 18.67], [3.83, 1.93, 19.35], [3.83, 8.79, 19.45], [1.28, 5.37, 19.52], [4.95, 2.46, 19.73], [2.71, 2.46, 19.73], [1.28, 6.45, 20.23], [3.83, 4.81, 20.3], [0.16, 6.99, 20.59], [2.39, 6.96, 20.62], [4.95, 10.08, 21.45], [2.72, 10.08, 21.45], [1.28, 1.98, 21.79], [3.83, 0.33, 21.81], [0.22, 4.4, 22.34], [2.44, 4.27, 22.52], [3.84, 1.44, 22.47], [1.28, 8.28, 22.68], [1.32, 4.86, 22.81], [3.86, 7.64, 23.45], [1.32, 5.85, 23.63], [3.86, 8.75, 24.13], [3.84, 5.43, 24.42], [1.42, 1.81, 24.38], [4.97, 9.32, 24.41], [2.75, 9.31, 24.43], [1.28, 2.83, 25.11], [3.89, 1.19, 24.96], [0.25, 3.52, 25.17], [2.37, 3.17, 25.87], [10.06, 10.05, 7.03], [7.81, 10.06, 7.02], [6.38, 1.91, 7.5], [8.93, 0.29, 7.34], [5.27, 4.2, 7.85], [7.49, 4.18, 7.88], [8.93, 1.42, 8.0], [6.38, 8.33, 8.16], [6.38, 4.77, 8.12], [8.94, 7.77, 8.86], [6.39, 5.93, 8.73], [8.94, 8.76, 9.67], [8.94, 5.32, 9.64], [6.38, 1.89, 9.94], [10.05, 9.29, 10.05], [7.82, 9.29, 10.05], [6.39, 3.01, 10.57], [8.94, 1.37, 10.6], [5.27, 3.55, 10.91], [7.5, 3.55, 10.92], [10.05, 6.63, 11.8], [7.82, 6.63, 11.8], [6.38, 8.81, 12.13], [8.94, 7.15, 12.18], [5.27, 0.88, 12.67], [7.5, 0.88, 12.67], [8.94, 8.24, 12.87], [6.38, 4.82, 12.94], [6.38, 1.41, 13.04], [8.94, 4.31, 13.72], [6.38, 2.43, 13.84], [8.94, 5.33, 14.52], [8.94, 1.92, 14.62], [6.38, 8.77, 14.69], [10.06, 5.86, 14.89], [7.82, 5.86, 14.89], [6.38, 9.86, 15.38], [8.94, 8.21, 15.43], [5.27, 0.12, 15.75], [7.5, 0.12, 15.75], [10.06, 3.22, 16.65], [7.82, 3.22, 16.65], [6.38, 5.4, 16.97], [8.94, 3.75, 17.02], [5.27, 7.75, 17.51], [7.5, 7.75, 17.51], [8.94, 4.84, 17.71], [6.38, 1.41, 17.78], [6.38, 8.28, 17.88], [8.94, 0.91, 18.56], [6.38, 9.3, 18.67], [8.94, 1.93, 19.35], [8.94, 8.79, 19.45], [6.38, 5.37, 19.52], [10.06, 2.46, 19.73], [7.82, 2.46, 19.73], [6.38, 6.45, 20.22], [8.94, 4.82, 20.27], [5.27, 6.98, 20.59], [7.5, 6.98, 20.59], [10.04, 10.11, 21.46], [7.81, 10.11, 21.44], [6.37, 2.02, 21.78], [8.92, 0.36, 21.81], [5.26, 4.39, 22.43], [7.49, 4.39, 22.37], [8.92, 1.47, 22.47], [6.4, 8.25, 22.66], [6.39, 4.89, 22.8], [8.95, 7.7, 23.47], [6.4, 5.85, 23.67], [8.94, 8.82, 24.12], [9.0, 5.39, 24.32], [6.12, 2.21, 24.36], [10.04, 9.4, 24.43], [7.81, 9.38, 24.39], [6.43, 3.16, 25.14], [8.85, 1.28, 24.94], [5.42, 3.74, 25.83], [7.61, 3.55, 25.29], [0.38, 9.2, 37.79], [1.39, 0.97, 36.57], [0.37, 9.2, 35.31], [9.56, 7.14, 34.02], [0.37, 9.2, 32.75], [1.4, 0.97, 31.46], [0.36, 9.19, 30.17], [1.39, 1.0, 28.88], [0.38, 9.21, 27.71], [1.4, 6.11, 37.79], [2.42, 8.17, 36.57], [1.39, 6.11, 35.31], [0.37, 4.06, 34.02], [1.39, 6.11, 32.75], [2.42, 8.16, 31.46], [1.39, 6.12, 30.16], [2.42, 8.16, 28.9], [1.41, 6.12, 27.67], [2.42, 3.03, 37.79], [3.44, 5.08, 36.57], [2.42, 3.03, 35.31], [1.39, 0.97, 34.02], [2.41, 3.03, 32.75], [3.44, 5.09, 31.46], [2.42, 3.04, 30.19], [3.45, 5.07, 28.84], [2.39, 3.08, 27.67], [7.53, 8.17, 37.79], [8.55, 10.22, 36.57], [7.52, 8.17, 35.31], [6.5, 6.11, 34.02], [7.52, 8.17, 32.75], [8.54, 10.22, 31.46], [7.53, 8.17, 30.17], [8.52, 10.21, 28.9], [7.5, 8.17, 27.71], [8.55, 5.08, 37.79], [9.57, 7.14, 36.57], [8.55, 5.08, 35.31], [7.52, 3.03, 34.02], [8.54, 5.08, 32.75], [9.57, 7.14, 31.46], [8.52, 5.1, 30.17], [9.59, 7.16, 28.9], [8.56, 5.09, 27.71], [9.57, 2.0, 37.79], [0.37, 4.06, 36.57], [9.57, 2.0, 35.31], [8.54, 10.22, 34.02], [9.56, 2.0, 32.75], [0.37, 4.06, 31.47], [9.57, 2.0, 30.2], [0.38, 4.08, 28.91], [9.57, 2.03, 27.8], [4.46, 7.14, 37.79], [5.48, 9.2, 36.57], [4.46, 7.14, 35.31], [3.43, 5.08, 34.02], [4.46, 7.14, 32.75], [5.48, 9.19, 31.46], [4.46, 7.14, 30.13], [5.47, 9.18, 28.9], [4.43, 7.14, 27.6], [5.48, 4.06, 37.79], [6.5, 6.11, 36.57], [5.48, 4.06, 35.31], [4.46, 2.0, 34.02], [5.48, 4.06, 32.75], [6.49, 6.11, 31.45], [5.47, 4.05, 30.18], [6.5, 6.1, 28.85], [5.48, 4.02, 27.64], [6.5, 0.97, 37.79], [7.52, 3.03, 36.57], [6.5, 0.97, 35.31], [5.48, 9.2, 34.02], [6.5, 0.97, 32.75], [7.51, 3.03, 31.46], [6.5, 0.96, 30.16], [7.51, 3.03, 28.9], [6.5, 0.95, 27.68], [3.44, 10.22, 37.79], [4.46, 2.0, 36.57], [3.44, 10.22, 35.31], [2.41, 8.17, 34.02], [3.43, 10.22, 32.75], [4.46, 2.0, 31.46], [3.44, 10.22, 30.18], [4.44, 2.01, 28.86], [3.43, 10.18, 27.74]], "largest_force_eV_per_A": 0.046}, "run_times": ["structure search with the learned potential PET-MAD and D3 (250 atoms): 938 s on 16 vCPUs (AMD EPYC).", "r²SCAN+rVV10 potentials and edges of a bulk crystal in our DFT code (20 atoms): 7 s on 16 vCPUs (AMD EPYC).", "HSE06 band edges of a bulk crystal in our DFT code (20 atoms): 9 s on 16 vCPUs (AMD EPYC).", "r²SCAN+rVV10 relaxation of a slab in our DFT code, 3 runs (90 to 250 atoms): 98 to 1,227 s each on 16 vCPUs (Intel Xeon).", "r²SCAN+rVV10 single point of a slab in our DFT code (250 atoms): 344 s on 60 vCPUs (Intel Xeon).", "r²SCAN+rVV10 single point of a slab in our DFT code, 2 runs (90 to 160 atoms): 73 to 279 s each on 16 vCPUs (AMD EPYC, Intel Xeon)."]}